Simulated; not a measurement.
{"formula": "LiEuBS3", "space_group": "Pnma", "property": "effective masses", "method": {"name": "r²SCAN without spin–orbit coupling or phonons, as the bare bands' conductivity masses, averaged over each edge's carriers at 300 K", "program": "The DFT code and BoltzTraP2 26.3.1", "known_error": "We have no test on magnets or on bands as narrow as its holes', whose masses depend strongly on the functional, and whose real carriers often hop as small polarons."}, "notes": ["A carrier's mass is the harmonic mean over directions.", "The distance to the next band is the least at one k-point, among the states within 0.1 eV of the edge.", "A density-of-states mass is that of one band with both spins which would hold as many carriers.", "Spin–orbit coupling on its heavy atoms can change the masses markedly.", "Spin–orbit coupling splits a degenerate valence top, and can make the holes' density-of-states mass lighter.", "The moments are held in their order, which a real crystal may have lost at 300 K. Another order, even of nearly the same energy, can halve or double a heavy mass.", "Values are capped at 50 mₑ. A heavier mass is only rough, and the interpolation's noise can make it far too light.", "r²SCAN puts europium's filled 4f states too high, so the holes here may be theirs where a real crystal's aren't.", "Coordinates of k are in the reciprocal axes of the conventional cell.", "The remaining notes are on the crystal's structure and ground state.", "r²SCAN can make the volume of a compound of divalent Eu 5% too small.", "r²SCAN puts europium's filled 4f states too high, so the real gap may be much wider than r²SCAN's.", "r²SCAN can choose the wrong magnetic order, or give one to a crystal that really has none."], "caution": "Some of these results are doubtful; see the notes after them.", "values": {"electron_mass_mₑ": 1.1, "electron_masses_by_direction_mₑ": {"along b": 0.69, "along c": 0.89, "along a": 4.4}, "electron_density_of_states_mass_mₑ": 0.86, "effective_density_of_conduction_states_at_300_K_per_cm3": 2e+19, "conduction_bottom_at": "Γ", "distance_to_the_next_conduction_band_of_its_spin_eV": 0.11, "distance_to_the_conduction_bottom_of_the_other_spin_eV": 0.22, "hole_mass_mₑ": "over 50", "hole_masses_by_direction_mₑ": {"along c": "over 50", "along a": "over 50", "along b": "over 50"}, "hole_density_of_states_mass_mₑ": 37, "effective_density_of_valence_states_at_300_K_per_cm3": 5.7e+21, "valence_top_at": "zone-boundary point k = (0.5, 0, 0)", "distance_to_the_next_valence_band_of_its_spin_eV": 0.0, "distance_to_the_valence_top_of_the_other_spin_eV": 2.07}, "structure": {"cell": {"a": 7.407, "b": 9.043, "c": 6.922}, "sites": [["Li", "4a", 0, 0, 0], ["Eu", "4c", 0.1427, 0.25, 0.4685], ["B", "4c", 0.2168, 0.25, 0.0398], ["S", "4c", 0.0231, 0.25, 0.8745], ["S", "8d", 0.1912, 0.5778, 0.6364]], "relaxed_in": "r²SCAN", "starting_structure": "a guess, made by putting other elements into another crystal's structure, and relaxing or resizing it with learned potentials"}, "ground_state": {"method": "r²SCAN", "program": "dft", "energy_above_hull_meV_per_atom": 13, "magnetic_order": "ferromagnetic"}, "notes_on_the_results": {"notes": ["The valence band comes within 0.02 eV of its top at Γ too.", "Holes, whose edge lies at the zone-boundary point k = (0.5, 0, 0): 86 mₑ along c, 120 along a and 200 along b, with a harmonic mean of 120. Their band comes within 0.02 eV of that edge at Γ, where the gap counts as direct. Their density-of-states mass, that of one band with both spins which would hold as many carriers as all their valleys do, is 37.4 mₑ. Two bands of one spin meet at the edge, to within 5 meV. The other spin's edge lies about 2.07 eV lower.", "The gap of these bands, 0.49 eV, is well under HSE06's, 2.01, so their edges may be other states than the real ones, or have other shapes.", "The remaining notes are on the crystal's structure and ground state.", "Learned potentials relaxed some other structures of this formula and put them higher, and DFT didn't calculate them, so one may still be lower."]}, "run_times": {"this_property": ["r²SCAN single point with band energies, 6 runs (24 atoms, 96 k-points, spin-polarised): from 21 s (bands at 30 k-points) to 3.1 min (bands at 320 k-points) on 16 vCPUs, summing to 7.7 min.", "BoltzTraP2, band interpolation and Boltzmann transport (24 atoms, 32 bands, 304 irreducible k-points): 8 s on 4 vCPUs (Intel Xeon).", "Together these used 2.1 vCPU-hours."]}}